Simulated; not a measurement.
{"material": "amorphous Si₃₆Al₃₁La₂₅Ta₈ oxynitride with 18% N", "family": "silicate, aluminate and oxynitride glasses", "design": {"Al": 31, "Mg": 0, "Sr": 0, "La": 25, "Y": 0, "Sc": 0, "Ta": 8, "Ti": 0, "nitrogen": 18}, "nominal_atomic_percent": {"Si": 13.77, "Al": 11.86, "La": 9.56, "Ta": 3.06, "O": 50.64, "N": 11.12}, "method": "One small cell of this glass, which a learned potential quenched from the melt. r²SCAN in the DFT code relaxed the atoms without spin, in a cell whose volume the potential had set, and HSE06 was run on the result. A gap lies between a cell's highest filled and lowest empty levels at Γ, so tail and defect states count. The formation energy is from the elements' crystals and O₂ and N₂ molecules, with no correction. The quench is many orders of magnitude faster than any real melt's, and the glass has no hydrogen or pores, so a deposited film may be denser or lighter. This composition may crystallise, unmix or lose nitrogen when it is really melted.", "check_against_measurements": "None of these values has been checked against measurements.", "atoms_in_the_cell": {"Al": 9, "La": 8, "N": 9, "O": 39, "Si": 11, "Ta": 2}, "shows_crystalline_order": false, "formation_energy_ev_per_atom": -2.848, "r2scan_gap_ev": 3.264, "hse06_gap_ev": 4.253, "relaxation": {"converged": true, "steps": 14, "energy_change_ev": -0.322, "largest_force_left_ev_per_angstrom": 0.039}, "structure_from_the_learned_potential": {"cubic_cell_side_angstrom": 10.24, "positions_angstrom": {"Al": [[5.118, 6.306, 2.081], [5.592, 9.391, 9.19], [7.529, 7.676, 9.808], [8.935, 4.684, 2.882], [6.815, 4.739, 0.335], [0.397, 8.34, 0.438], [2.21, 0.454, 4.249], [2.662, 8.215, 2.733], [3.026, 5.772, 7.506]], "La": [[8.691, 1.852, 5.279], [5.868, 3.125, 3.168], [10.035, 4.747, 9.842], [1.061, 9.425, 7.664], [6.512, 4.65, 7.431], [9.807, 5.851, 6.053], [5.712, 9.64, 2.464], [5.131, 0.926, 6.179]], "N": [[5.144, 4.736, 1.087], [8.768, 6.139, 3.945], [3.188, 7.305, 4.353], [3.782, 7.444, 1.458], [3.701, 5.996, 9.194], [0.421, 2.421, 0.156], [0.92, 8.547, 2.176], [5.482, 1.008, 9.016], [0.613, 3.443, 4.99]], "O": [[2.851, 1.887, 5.146], [0.214, 9.944, 9.83], [9.101, 4.6, 7.775], [2.766, 4.599, 3.901], [1.966, 2.457, 2.571], [1.836, 4.429, 7.406], [8.245, 1.105, 9.78], [6.874, 8.155, 4.595], [8.287, 4.716, 1.245], [8.614, 8.833, 3.058], [4.11, 5.364, 6.144], [4.8, 8.747, 6.277], [3.982, 8.771, 9.241], [0.39, 1.462, 6.934], [4.293, 3.452, 9.034], [6.52, 8.92, 0.37], [6.606, 2.846, 6.045], [3.123, 1.617, 0.29], [0.414, 4.507, 2.496], [6.258, 1.631, 1.304], [6.888, 8.529, 8.269], [9.505, 0.569, 1.82], [7.444, 0.077, 6.245], [9.23, 7.456, 10.124], [6.696, 7.143, 2.278], [5.119, 5.513, 3.702], [3.053, 1.521, 7.805], [6.964, 3.317, 9.533], [8.099, 3.289, 3.571], [1.706, 7.659, 9.742], [5.8, 1.042, 4.013], [2.436, 7.366, 6.929], [9.434, 8.297, 6.611], [6.942, 6.065, 9.472], [2.429, 9.595, 5.686], [2.437, 4.122, 0.522], [7.51, 6.469, 6.537], [3.29, 9.857, 3.146], [0.416, 0.242, 4.091]], "Si": [[3.338, 7.484, 10.02], [7.831, 7.411, 3.461], [3.958, 1.835, 9.129], [6.758, 1.755, 10.0], [3.35, 8.222, 5.785], [1.42, 3.752, 3.51], [3.758, 5.717, 4.563], [1.915, 2.577, 0.905], [9.717, 1.029, 0.268], [3.904, 4.621, 10.159], [10.04, 9.619, 2.825]], "Ta": [[1.676, 2.715, 6.454], [7.53, 8.401, 6.428]]}}, "structure_relaxed_by_dft": {"cubic_cell_side_angstrom": 10.24, "positions_angstrom": {"Al": [[5.096, 6.33, 2.16], [5.681, 9.395, 9.177], [7.593, 7.635, 9.751], [8.964, 4.711, 2.862], [6.77, 4.751, 0.333], [0.362, 8.245, 0.43], [2.141, 0.414, 4.265], [2.581, 8.185, 2.725], [2.935, 5.76, 7.563]], "La": [[8.683, 2.169, 5.674], [5.982, 3.162, 3.258], [9.699, 4.348, 9.517], [1.424, 9.554, 7.882], [6.462, 4.808, 7.281], [9.915, 5.94, 5.925], [5.637, 9.699, 2.379], [5.122, 0.841, 6.134]], "N": [[5.144, 4.778, 1.129], [8.795, 6.202, 3.898], [2.984, 7.202, 4.349], [3.79, 7.474, 1.478], [3.694, 6.004, 9.219], [0.474, 2.327, 0.092], [0.86, 8.551, 2.147], [5.546, 1.015, 9.031], [0.701, 3.461, 5.017]], "O": [[2.854, 1.804, 5.192], [0.093, 9.846, 9.805], [8.912, 4.15, 7.32], [2.818, 4.496, 3.817], [1.935, 2.393, 2.549], [1.721, 4.434, 7.531], [8.289, 1.209, 9.705], [6.998, 8.19, 4.768], [8.224, 4.625, 1.261], [8.558, 8.887, 3.036], [3.961, 5.296, 6.157], [4.618, 8.704, 6.232], [4.051, 8.784, 9.239], [0.486, 1.545, 7.042], [4.323, 3.448, 9.073], [6.597, 8.876, 0.346], [6.371, 2.95, 5.952], [3.155, 1.57, 0.287], [0.428, 4.5, 2.51], [6.339, 1.722, 1.283], [6.957, 8.538, 8.237], [9.45, 0.582, 1.78], [7.468, 0.185, 6.326], [9.267, 7.297, 10.074], [6.613, 7.236, 2.405], [5.102, 5.548, 3.787], [3.128, 1.47, 7.829], [7.01, 3.376, 9.46], [8.196, 3.363, 3.73], [1.777, 7.794, 9.739], [5.687, 1.043, 3.948], [2.339, 7.329, 6.962], [9.656, 8.48, 6.615], [6.988, 6.022, 9.42], [2.25, 9.515, 5.667], [2.466, 4.079, 0.548], [7.816, 6.567, 6.666], [3.238, 9.804, 3.179], [0.38, 0.28, 4.044]], "Si": [[3.378, 7.509, 10.042], [7.815, 7.481, 3.513], [4.019, 1.827, 9.147], [6.796, 1.817, 9.976], [3.186, 8.162, 5.747], [1.429, 3.704, 3.473], [3.681, 5.665, 4.56], [1.945, 2.546, 0.888], [9.713, 0.968, 0.242], [3.911, 4.622, 10.193], [9.998, 9.652, 2.805]], "Ta": [[1.735, 2.747, 6.46], [7.803, 8.54, 6.481]]}}, "run_times": ["a learned potential's quench at 7 K/ps in LAMMPS, 4 melts to a run, 4 runs (398 to 402 atoms): 3,553 to 3,667 s each on 4 vCPUs (AMD EPYC).", "a learned potential's quench of 6 small cells in LAMMPS (79 atoms): 178 s on 4 vCPUs (AMD EPYC).", "r²SCAN relaxation, 6 runs (78 to 79 atoms): 45 to 236 s each on 16 vCPUs (Intel Xeon).", "r²SCAN single point, 6 runs (78 to 79 atoms): 8 to 18 s each on 16 vCPUs (Intel Xeon).", "HSE06 single point, 6 runs (78 to 79 atoms): 18 to 43 s each on 16 vCPUs (Intel Xeon)."]}